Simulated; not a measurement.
{"film": "amorphous In–Sn–Zn oxide (In:Sn:Zn = 3:1:2)", "defect": "an oxygen vacancy", "series": "Oxygen vacancies in amorphous In–Sn–Zn oxide (In:Sn:Zn = 3:1:2), from site to site", "method": "Plane-wave PAW DFT in our DFT code, at the one k-point (¼, ¼, ¼) and at the film's own fixed lattice. r²SCAN found the structures, with the middle of a smooth cutoff at 330 eV in the searches and then at 540 eV. HSE06, DD-PBE0 and HISS are single points at those structures, at 510 eV. DD-PBE0 has 1/ε∞ = 0.251 of exact exchange, by the film's calculated ε∞, and HISS is a double range-separated hybrid. An even number of electrons was relaxed without spin, and then tested for a lower magnetic state in r²SCAN, but in the hybrids only at saddles with a narrow gap. \"HSE06, relaxed\" is no single point, but has each structure converged again in HSE06. At each charge DFT relaxed starting structures about the site, and for a full shell that stayed there a learned potential proposed more. The lowest form at the site was taken, which needn't be the lowest in the cell. Where hops were searched, it then settled, step by step, into any lower minimum that it reaches with its electrons kept, either over less than 0.2 eV or, if that minimum is no hop away, by a way no higher than its lowest hop. Values are for the settled form unless they say otherwise. A vacancy lies at that O site of the perfect film which is left over when all O are matched to those by the least movement, so it can move while trapped electrons stay on some of the same metals. An ionised one often settles at another site, and its main level then includes that move. Annealing, which wasn't done, would let an ionised one find lower sites and the glass close up further about it, and so raise its levels. Where no other start held two electrons, some moved metals or an O by 1 to 3 Å to make room for them, and how fast such a form arises is unknown. A hop moves an O or H by over 1.5 Å to another site, or changes what an H is bonded to. It keeps any trapped electrons at every minimum and saddle on its way, and in r²SCAN has a barrier back of at least 0.15 eV. Its barrier is r²SCAN's highest saddle over the start, with no zero-point energy or correction for images. Where it has several, those within 0.1 eV of that one were tested too, and some lower ones, as where its prefactor is large. Its rate adds the waiting time over any of them that lengthens the wait by a quarter or more in some method. An untested one may still be the slowest. A rate is along that one way, and counts no time in any minimum but the start. A hop's end may fall further. A single hop may be undone, so these aren't the activation energies of diffusion. Climbing-image nudged elastic bands (NEBs) ran towards the likeliest neighbouring minima. A saddle was sought at each hump, and any that converged was relaxed down both sides, until saddles, or NEBs with no hump, joined the two ends, or a few rounds had run. The lowest hops found are given, with each sort of end in turn. Rates are from harmonic transition-state theory with quantum modes and no thermal expansion, times Skodje and Truhlar's tunnelling factor for a parabolic barrier. A prefactor is one saddle's rate divided by exp(−barrier/kT), so it includes the zero-point energy, which the barrier leaves out. Every method's rate has r²SCAN's prefactor, in which any other mode within 15 cm⁻¹ of zero counts as 15. The modes are the whole cell's, at the lower cutoff. Structures and charges are r²SCAN's. A metal counts as bonded to O and to H within 2.65 and 2.45 Å for In, 2.6 and 2.35 Å for Sn and 2.5 and 2.25 Å for Zn. A bond to O is broken or made if it passes that by 0.15 Å on both sides. Coordinates are in Å from the O, the vacant site, the H or the middle of two H.", "film's_making": "The film is modelled by 6 cubic and periodic cells of 145 atoms, with no surface and no hydrogen of their own. They're fully oxidised (In at +3, Sn at +4, Zn at +2), so no cation dopes them, and they have no carriers. A learned potential cooled each from a melt, at 30 K/ps from 1,900 to 700 K, at no pressure. Its cations began mixed at random, and cells so small can't show whether they would separate. r²SCAN relaxed the cells to zero pressure, though a cube keeps a shear stress, mostly of 1 to 2 GPa, and aged them: it put a vacancy (neutral, and +2) or a proton at each O, or a hydride beside each metal atom, relaxed, undid that and relaxed again, and kept forms that were over 0.04 eV lower with no O–O or metal–metal bond. A wider search can still find lower ones. A sputtered or ALD film isn't made so, and its structure may differ.", "known_errors": "A random sample of defects was repeated, across some tens of amorphous oxides of In or Sn with various other cations. At the same structures, 55 r²SCAN barriers differed in VASP by 0.04 eV (root mean square; 5% of their mean). Against the RPA at the same structures, 227 barriers differed by 14% of their mean in r²SCAN, 8% in HSE06, 7% in DD-PBE0 and 18% in HISS (root mean squares). On average r²SCAN's were 7% lower, and HISS's 7% higher. The following tests are of the same methods in amorphous In–Ga–Zn oxides, and not in this film. At 34 sites r²SCAN's search was repeated with twice the effort and another seed. Of their 50 lowest barriers, 37 stayed within 0.05 eV. The rest moved by a median of 24%, and three several-fold, mostly as the defect began in another form. At the full cutoff and with opposite finite differences, 12 hops' r²SCAN prefactors moved by 0.08 of a decade (root mean square; 20%), but the harmonic approximation itself wasn't tested. Converged again in cells eight times as large, in r²SCAN at the lower cutoff, 61 barriers moved by 0.10 eV (root mean square; 12% of their mean), and most where the defect rearranges the film widely. Nine more had saddles whose filled level lay over r²SCAN's conduction edge or within 0.3 eV of it, and at least four of those ionised. Even with their electrons kept at the defect, the nine fell by 25% on average (17% in HSE06 at those structures), and two by over 75%. ", "lab_check": "Nothing that this method gives for defects in this film has been checked against measurements. Against six measured amorphous oxides with Sn or Mg, HSE06's gaps were on average 31% too narrow, and HISS's and DD-PBE0's 12 and 15% off (root mean squares). What follows is of the same method in oxides of In, Ga and Zn alone. We found no measured barrier or rate that is known to be this defect's, so these values are unchecked. Models of films' anneals and transistors' drift that were built on like calculations have missed their tests against measurements.", "cell": {"atoms": "In30 Sn10 Zn20 O85", "side_Å": 12.31, "film's_density_g/cm³": 6.55}, "site": "cell 6, site 136 (In3Zn), an O that was chosen at random, apart from its cell's others", "charges": [{"charge": "+2", "start": {"vacant_O_site_in_the_perfect_film": {"its_metals_(and_how_many_O_each_has)": "Zn at 2.00 Å (5 O), In at 2.15 Å (6 O), In at 2.16 Å (7 O), In at 2.24 Å (6 O)", "Bader_charge_e": -1.27, "electron's_potential_energy_over_the_mean_at_O_eV": 0.11}}, "search": "13 relaxations at neighbouring places, 30 NEBs and 33 saddles", "hops": [{"hop": "the vacancy moves", "saddles_on_the_way": 2, "at_the_highest": "a rearrangement on the way", "film's_change": {"furthest_move": "O by 1.77 Å", "move_over_0.5_Å": "2 O and 2 Zn", "bonds_broken": "2 In–O and 3 Zn–O", "bonds_made": "2 In–O and 2 Zn–O"}, "saddle": {"its_unstable_mode_moves_most": "Zn", "moving_O's_metals": "Zn at 2.02 Å (3 O), In at 2.10 Å (4 O), In at 2.26 Å (6 O), Zn at 2.49 Å (5 O)", "atoms_within_3.5_Å_of_the_moving_O_xyz": "O 0.00 0.00 0.00; Zn -1.93 -0.24 -0.56; In -0.73 -0.18 1.96; In 1.85 -1.05 -0.78; Zn 0.96 2.03 -1.07; O 0.25 -1.40 -2.54; O -2.65 -0.55 1.22; O 1.02 -2.84 0.03; O 2.60 0.91 -1.25; O -0.41 1.85 -2.42; O 1.72 2.51 0.72; O 0.18 1.25 3.03; O -2.44 0.04 -2.38; Sn -0.66 0.15 -3.41", "imaginary_wavenumber_cm⁻¹": 69}, "end": {"metals_about_the_emptied_site": "In2Zn2"}, "end_over_the_start_eV": {"r²SCAN": 0.24, "HSE06": 0.25, "DD-PBE0": 0.24, "HISS": 0.25, "HSE06, relaxed": 0.25}, "barrier_eV": {"r²SCAN": 0.44, "HSE06": 0.46, "DD-PBE0": 0.46, "HISS": 0.52, "HSE06, relaxed": 0.47}, "barrier's_range_across_methods": {"eV": 0.08, "percent_of_their_mean": 17}, "zero-point_change_eV": -0.04, "rates": {"100 °C": {"prefactor_THz": 110.0, "log10_of_the_rate_per_second": {"r²SCAN": 8.1, "HSE06": 7.8, "DD-PBE0": 7.8, "HISS": 7.0, "HSE06, relaxed": 7.8}, "range_in_decades": 1.1}, "250 °C": {"prefactor_THz": 100.0, "log10_of_the_rate_per_second": {"r²SCAN": 9.8, "HSE06": 9.5, "DD-PBE0": 9.5, "HISS": 9.0, "HSE06, relaxed": 9.5}, "range_in_decades": 0.8}, "400 °C": {"prefactor_THz": 96.0, "log10_of_the_rate_per_second": {"r²SCAN": 10.7, "HSE06": 10.5, "DD-PBE0": 10.5, "HISS": 10.1, "HSE06, relaxed": 10.5}, "range_in_decades": 0.6}}}, {"hop": "the vacancy moves", "saddles_on_the_way": 2, "film's_change": {"furthest_move": "O by 2.24 Å", "move_over_0.5_Å": "2 O and 1 In", "bonds_broken": "1 In–O and 1 Sn–O", "bonds_made": "2 In–O"}, "saddle": {"its_unstable_mode_moves_most": "O", "moving_O's_metals": "Zn at 1.98 Å (4 O), In at 2.10 Å (5 O), In at 2.35 Å (6 O), In at 2.61 Å (5 O)", "atoms_within_3.5_Å_of_the_moving_O_xyz": "O 0.00 0.00 0.00; Zn 0.47 -0.36 1.89; In -1.42 1.31 -0.82; In 2.01 0.55 -1.08; In -0.81 -2.46 -0.38; O 0.26 1.06 -2.43; O 0.44 -2.25 1.39; O 2.95 -0.65 0.47; O 1.64 -1.30 -2.31; O -1.39 0.09 2.82; O -1.23 -2.04 -2.35; O -2.92 1.64 0.65; Sn 0.02 -0.75 -3.37", "imaginary_wavenumber_cm⁻¹": 83}, "end": {"metals_about_the_emptied_site": "In2SnZn"}, "end_over_the_start_eV": {"r²SCAN": -0.12, "HSE06": -0.05, "DD-PBE0": -0.05, "HISS": -0.05, "HSE06, relaxed": -0.05}, "barrier_eV": {"r²SCAN": 0.66, "HSE06": 0.74, "DD-PBE0": 0.73, "HISS": 0.81, "HSE06, relaxed": 0.75}, "barrier's_range_across_methods": {"eV": 0.15, "percent_of_their_mean": 21}, "zero-point_change_eV": -0.03, "rates": {"100 °C": {"prefactor_THz": 39.0, "log10_of_the_rate_per_second": {"r²SCAN": 4.7, "HSE06": 3.6, "DD-PBE0": 3.7, "HISS": 2.6, "HSE06, relaxed": 3.5}, "range_in_decades": 2.0}, "250 °C": {"prefactor_THz": 37.0, "log10_of_the_rate_per_second": {"r²SCAN": 7.2, "HSE06": 6.5, "DD-PBE0": 6.5, "HISS": 5.7, "HSE06, relaxed": 6.4}, "range_in_decades": 1.5}, "400 °C": {"prefactor_THz": 37.0, "log10_of_the_rate_per_second": {"r²SCAN": 8.6, "HSE06": 8.0, "DD-PBE0": 8.1, "HISS": 7.5, "HSE06, relaxed": 8.0}, "range_in_decades": 1.1}}}, {"hop": "the vacancy moves", "saddles_on_the_way": 1, "film's_change": {"furthest_move": "O by 2.76 Å", "move_over_0.5_Å": "2 O and 1 Zn", "bonds_broken": "2 In–O and 1 Zn–O", "bonds_made": "2 In–O and 1 Zn–O"}, "saddle": {"its_unstable_mode_moves_most": "O", "moving_O's_metals": "In at 2.01 Å (4 O), In at 2.08 Å (6 O), In at 2.41 Å (6 O)", "atoms_within_3.5_Å_of_the_moving_O_xyz": "O 0.00 0.00 0.00; In 0.08 1.15 1.65; In 1.06 -1.72 -0.49; In -0.76 0.65 -2.19; O -1.02 -1.39 -1.73; O -2.27 1.03 -0.66; In -2.53 -0.92 -0.12; O 2.61 -0.34 0.81; O 2.36 -1.03 -2.01; O 0.32 3.13 0.88; O -1.61 1.03 2.87", "imaginary_wavenumber_cm⁻¹": 117}, "end": {"metals_about_the_emptied_site": "In4"}, "end_over_the_start_eV": {"r²SCAN": -0.16, "HSE06": -0.27, "DD-PBE0": -0.27, "HISS": -0.42, "HSE06, relaxed": -0.28}, "barrier_eV": {"r²SCAN": 0.66, "HSE06": 0.5, "DD-PBE0": 0.51, "HISS": 0.36, "HSE06, relaxed": 0.51}, "barrier's_range_across_methods": {"eV": 0.3, "percent_of_their_mean": 60}, "zero-point_change_eV": 0.03, "rates": {"100 °C": {"prefactor_THz": 4.7, "log10_of_the_rate_per_second": {"r²SCAN": 3.7, "HSE06": 5.9, "DD-PBE0": 5.9, "HISS": 7.8, "HSE06, relaxed": 5.8}, "range_in_decades": 4.1}, "250 °C": {"prefactor_THz": 6.0, "log10_of_the_rate_per_second": {"r²SCAN": 6.4, "HSE06": 7.9, "DD-PBE0": 7.9, "HISS": 9.3, "HSE06, relaxed": 7.9}, "range_in_decades": 2.9}, "400 °C": {"prefactor_THz": 6.7, "log10_of_the_rate_per_second": {"r²SCAN": 7.9, "HSE06": 9.0, "DD-PBE0": 9.0, "HISS": 10.1, "HSE06, relaxed": 9.0}, "range_in_decades": 2.3}}}]}, {"charge": "0", "start": {"vacant_O_site_in_the_perfect_film": {"its_metals_(and_how_many_O_each_has)": "Zn at 2.00 Å (5 O), In at 2.15 Å (6 O), In at 2.16 Å (7 O), In at 2.24 Å (6 O)", "Bader_charge_e": -1.27, "electron's_potential_energy_over_the_mean_at_O_eV": 0.11}, "trapped_electrons": {"of_the_highest_filled_level": "In with 4 O has 26% (and gains 0.71 e)"}}, "search": "14 relaxations at neighbouring places, 15 NEBs and 18 saddles", "ionising": "It can give electrons to the conduction band. In r²SCAN the lowest such way found has its top 0.10 eV over the start. That is only an upper bound, and has no rate, since the band lies well over its true edge at this k-point. That way is lower than any hop that was found at this charge, so in r²SCAN it would probably ionise first.", "hops": [{"hop": "the vacancy moves", "saddles_on_the_way": 1, "film's_change": {"furthest_move": "O by 2.67 Å", "move_over_0.5_Å": "1 O and 1 Zn", "bonds_broken": "1 In–O, 1 Sn–O and 1 Zn–O", "bonds_made": "1 In–O and 1 Zn–O"}, "saddle": {"its_unstable_mode_moves_most": "O", "moving_O's_metals": "In at 2.06 Å (4 O), In at 2.07 Å (5 O), In at 2.26 Å (6 O)", "atoms_within_3.5_Å_of_the_moving_O_xyz": "O 0.00 0.00 0.00; In -1.46 -1.45 0.02; In 1.25 0.32 1.62; In 0.84 -0.06 -2.10; Sn -1.72 1.68 -1.07; O 0.72 -2.10 -1.44; O 0.05 1.87 -2.12; O 1.44 2.39 0.95; O -0.42 0.46 2.95; O 2.78 0.83 -1.59", "imaginary_wavenumber_cm⁻¹": 94}, "end": {"trapped_electrons": {"of_the_highest_filled_level": "Sn with 4 O has 19% (and gains 0.84 e), In with 5 O has 8% (and gains 0.31 e)", "closest_of_those_metals": "Sn–In at 3.07 Å, against 3.78 in the perfect film"}, "metals_about_the_emptied_site": "In3Sn"}, "end_over_the_start_eV": {"r²SCAN": 0.0, "HSE06": -0.05, "DD-PBE0": -0.09, "HISS": -0.26, "HSE06, relaxed": -0.03}, "barrier_eV": {"r²SCAN": 0.45, "HSE06": 0.56, "DD-PBE0": 0.58, "HISS": 0.7, "HSE06, relaxed": 0.59}, "barrier's_range_across_methods": {"eV": 0.25, "percent_of_their_mean": 43}, "zero-point_change_eV": -0.01, "rates": {"100 °C": {"prefactor_THz": 6.8, "log10_of_the_rate_per_second": {"DD-PBE0": 5.0, "HISS": 3.3}, "range_in_decades": 1.7}, "250 °C": {"prefactor_THz": 6.5, "log10_of_the_rate_per_second": {"DD-PBE0": 7.2, "HISS": 6.0}, "range_in_decades": 1.2}, "400 °C": {"prefactor_THz": 6.4, "log10_of_the_rate_per_second": {"DD-PBE0": 8.5, "HISS": 7.5}, "range_in_decades": 0.9}}, "notes": ["At the saddle, in r²SCAN, HSE06 and relaxed HSE06, the highest filled level lies over the conduction edge or within 0.3 eV of it, so in a larger cell the band may take its electrons."]}], "notes": ["The search went on past any minimum in which its electrons stayed on the same two metals, or in the same lone pair of a Sn, Sb or Ge, and counted that as its own site.", "At the start, in r²SCAN, the highest filled level lies over the conduction edge or within 0.3 eV of it, so in a larger cell the band may take its electrons."]}], "note_on_the_runs": "A run of rough relaxations has up to four, with the time of all and the steps of the longest.", "run_times": ["rough r²SCAN relaxations of a search, in our DFT code, 8 runs (144 atoms): 162 to 712 s each on 4 vCPUs (AMD EPYC, Intel Xeon).", "rough r²SCAN bands, with their saddles and descents, in our DFT code, 45 runs (144 atoms): 318 to 3,444 s each on 4 vCPUs (AMD EPYC, Intel Xeon).", "r²SCAN saddle search and single point, in our DFT code, 5 runs (144 atoms): 199 to 1,648 s each on 8 vCPUs (AMD EPYC, Intel Xeon).", "single points in HSE06, DD-PBE0, HISS, with the search for lower states, in our DFT code, 8 runs (144 atoms): 37 to 156 s each on one H100.", "HSE06 saddle search and single point, in our DFT code, 4 runs (144 atoms): 28 to 50 s each on one H100.", "r²SCAN relaxation and single point, in our DFT code, 4 runs (144 atoms): 139 to 512 s each on 8 vCPUs (AMD EPYC, Intel Xeon).", "HSE06 relaxation and single point, in our DFT code, 4 runs (144 atoms): 20 to 34 s each on one H100.", "the whole cell's rough r²SCAN force constants, by finite differences, in our DFT code, 6 runs (144 atoms): 148 to 169 s each on one H100."]}